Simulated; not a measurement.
{"film": "amorphous In–Zn oxide (In:Zn = 1:5)", "defect": "an oxygen vacancy", "series": "Oxygen vacancies in amorphous In–Zn oxide (In:Zn = 1:5), from site to site", "method": "Plane-wave PAW DFT in our DFT code, at the one k-point (¼, ¼, ¼) and at the film's own fixed lattice. r²SCAN found the structures, with the middle of a smooth cutoff at 330 eV in the searches and then at 540 eV. HSE06, DD-PBE0 and HISS are single points at those structures, at 510 eV. DD-PBE0 has 1/ε∞ = 0.253 of exact exchange, by the film's calculated ε∞, and HISS is a double range-separated hybrid. An even number of electrons was relaxed without spin, and then tested for a lower magnetic state in r²SCAN, but in the hybrids only at saddles with a narrow gap. \"HSE06, relaxed\" is no single point, but has each structure converged again in HSE06. At each charge DFT relaxed starting structures about the site, and for a full shell that stayed there a learned potential proposed more. The lowest form at the site was taken, which needn't be the lowest in the cell. Where hops were searched, it then settled, step by step, into any lower minimum that it reaches with its electrons kept, either over less than 0.2 eV or, if that minimum is no hop away, by a way no higher than its lowest hop. Values are for the settled form unless they say otherwise. A vacancy lies at that O site of the perfect film which is left over when all O are matched to those by the least movement, so it can move while trapped electrons stay on some of the same metals. An ionised one often settles at another site, and its main level then includes that move. Annealing, which wasn't done, would let an ionised one find lower sites and the glass close up further about it, and so raise its levels. A hop moves an O or H by over 1.5 Å to another site, or changes what an H is bonded to. It keeps any trapped electrons at every minimum and saddle on its way, and in r²SCAN has a barrier back of at least 0.15 eV. Its barrier is r²SCAN's highest saddle over the start, with no zero-point energy or correction for images. Where it has several, those within 0.1 eV of that one were tested too, and some lower ones, as where its prefactor is large. Its rate adds the waiting time over any of them that lengthens the wait by a quarter or more in some method. An untested one may still be the slowest. A rate is along that one way, and counts no time in any minimum but the start. A hop's end may fall further. A single hop may be undone, so these aren't the activation energies of diffusion. Climbing-image nudged elastic bands (NEBs) ran towards the likeliest neighbouring minima. A saddle was sought at each hump, and any that converged was relaxed down both sides, until saddles, or NEBs with no hump, joined the two ends, or a few rounds had run. The lowest hops found are given, with each sort of end in turn. Rates are from harmonic transition-state theory with quantum modes and no thermal expansion, times Skodje and Truhlar's tunnelling factor for a parabolic barrier. A prefactor is one saddle's rate divided by exp(−barrier/kT), so it includes the zero-point energy, which the barrier leaves out. Every method's rate has r²SCAN's prefactor, in which any other mode within 15 cm⁻¹ of zero counts as 15. The modes are the whole cell's, at the lower cutoff. Structures and charges are r²SCAN's. In, Ga and Zn count as bonded to O within 2.65, 2.35 and 2.5 Å, and to H within 2.45, 2.2 and 2.25. A bond to O is broken or made if it passes that by 0.15 Å on both sides. Coordinates are in Å from the O, the vacant site, the H or the middle of two H.", "film's_making": "The film is modelled by 6 cubic, periodic and stoichiometric cells of 150 atoms, with no surface and no hydrogen of their own. A learned potential cooled each from a melt, at 30 K/ps from 1,900 to 700 K, at no pressure. Most compositions were cooled more slowly, but those like this one then tend to crystallise. 2 more of this film's cells were dropped for beginning to crystallise. r²SCAN relaxed the cells to zero pressure, though a cube keeps a shear stress of about 1 GPa, and aged them: it put a vacancy (neutral, and +2) or a proton at each O, or a hydride beside each metal atom, relaxed, undid that and relaxed again, and kept any form that was over 0.04 eV lower with no O–O or metal–metal bond. A wider search can still find lower ones. A sputtered or ALD film isn't made so, and its structure may differ.", "known_errors": "At 34 sites r²SCAN's search was repeated with twice the effort and another seed. Of their 50 lowest barriers, 37 stayed within 0.05 eV. The rest moved by a median of 24%, and three several-fold, mostly as the defect began in another form. At the full cutoff and with opposite finite differences, 12 hops' r²SCAN prefactors moved by 0.08 of a decade (root mean square; 20%), but the harmonic approximation itself wasn't tested. Converged again in cells eight times as large, in r²SCAN at the lower cutoff, 61 barriers moved by 0.10 eV (root mean square; 12% of their mean), and most where the defect rearranges the film widely. Nine more had saddles whose filled level lay over r²SCAN's conduction edge or within 0.3 eV of it, and at least four of those ionised. Even with their electrons kept at the defect, the nine fell by 25% on average (17% in HSE06 at those structures), and two by over 75%. At the same structures, 31 r²SCAN barriers differed in VASP by 0.05 eV (root mean square; 6%). Against the RPA at the same structures, 36 barriers of defects with H were on average 12% lower in r²SCAN, and 7 to 8% in HSE06 and DD-PBE0, while HISS's scattered by 12%. For 24 of bare vacancies, the root mean square difference was 5% in HSE06 and DD-PBE0, 10% in r²SCAN and 14% in HISS. ", "lab_check": "We found no measured barrier or rate that is known to be this defect's, so these values are unchecked. Models of films' anneals and transistors' drift that were built on like calculations have missed their tests against measurements.", "cell": {"atoms": "In12 Zn60 O78", "side_Å": 12.24, "film's_density_g/cm³": 5.92}, "site": "cell 2, site 94 (Zn4), an O that was chosen at random, apart from its cell's others", "charges": [{"charge": "+2", "start": {"vacant_O_site_in_the_perfect_film,_which_isn't_the_chosen_one": {"its_metals_(and_how_many_O_each_has)": "Zn at 1.97 Å (4 O), Zn at 1.99 Å (4 O), In at 2.04 Å (5 O), In at 2.35 Å (6 O)", "Bader_charge_e": -1.29, "electron's_potential_energy_over_the_mean_at_O_eV": -0.02}}, "search": "19 relaxations at neighbouring places, 49 NEBs and 50 saddles", "hops": [{"hop": "the vacancy moves", "saddles_on_the_way": 1, "at_the_highest": "a rearrangement on the way", "film's_change": {"furthest_move": "O by 1.85 Å", "move_over_0.5_Å": "3 O and 1 Zn", "bonds_broken": "1 In–O and 2 Zn–O", "bonds_made": "2 In–O and 2 Zn–O"}, "saddle": {"its_unstable_mode_moves_most": "O", "moving_O's_metals": "Zn at 1.97 Å (4 O), In at 2.06 Å (5 O), In at 2.22 Å (6 O)", "atoms_within_3.5_Å_of_the_moving_O_xyz": "O 0.00 0.00 0.00; Zn 1.44 0.33 1.30; In -1.23 1.00 -1.31; In 0.25 -2.20 -0.13; O 2.07 -1.48 0.66; Zn 1.17 -0.33 -2.68; O -1.53 2.68 0.05; O 0.49 -2.05 -2.27; O -1.82 -2.43 -0.69; Zn -1.23 -1.46 2.53; O 2.01 2.22 1.52; O 0.02 -2.74 1.97; O -3.25 0.59 -0.86", "imaginary_wavenumber_cm⁻¹": 72}, "end": {"metals_about_the_emptied_site": "Zn4"}, "end_over_the_start_eV": {"r²SCAN": 0.17, "HSE06": 0.15, "DD-PBE0": 0.15, "HISS": 0.1, "HSE06, relaxed": 0.15}, "barrier_eV": {"r²SCAN": 0.34, "HSE06": 0.33, "DD-PBE0": 0.33, "HISS": 0.28, "HSE06, relaxed": 0.33}, "barrier's_range_across_methods": {"eV": 0.07, "percent_of_their_mean": 20}, "zero-point_change_eV": 0.01, "rates": {"100 °C": {"prefactor_THz": 1.1, "log10_of_the_rate_per_second": {"r²SCAN": 7.4, "HSE06": 7.5, "DD-PBE0": 7.5, "HISS": 8.3, "HSE06, relaxed": 7.5}, "range_in_decades": 0.9}, "250 °C": {"prefactor_THz": 1.2, "log10_of_the_rate_per_second": {"r²SCAN": 8.8, "HSE06": 8.9, "DD-PBE0": 8.9, "HISS": 9.4, "HSE06, relaxed": 8.9}, "range_in_decades": 0.6}, "400 °C": {"prefactor_THz": 1.3, "log10_of_the_rate_per_second": {"r²SCAN": 9.5, "HSE06": 9.6, "DD-PBE0": 9.6, "HISS": 10.0, "HSE06, relaxed": 9.6}, "range_in_decades": 0.5}}}, {"hop": "the vacancy moves", "saddles_on_the_way": 4, "film's_change": {"furthest_move": "O by 2.95 Å", "move_over_0.5_Å": "9 O and 2 Zn", "bonds_broken": "2 In–O and 6 Zn–O", "bonds_made": "3 In–O and 5 Zn–O"}, "saddle": {"its_unstable_mode_moves_most": "O", "moving_O's_metals": "Zn at 1.89 Å (4 O), In at 1.93 Å (4 O), Zn at 2.03 Å (5 O)", "atoms_within_3.5_Å_of_the_moving_O_xyz": "O 0.00 0.00 0.00; Zn 1.76 0.01 -0.67; In -0.65 1.69 0.67; Zn -0.72 -1.77 -0.70; O 1.29 -1.94 -0.91; O -1.14 -2.04 1.35; O 1.34 1.37 -2.13; Zn -0.37 0.70 -2.77; O -2.61 1.01 0.97; O -0.64 -1.15 -2.68; In 0.79 -2.35 2.12; Zn -2.64 -0.82 1.82; O -0.30 3.25 -0.68", "imaginary_wavenumber_cm⁻¹": 114}, "end": {"metals_about_the_emptied_site": "InZn3"}, "end_over_the_start_eV": {"r²SCAN": 0.34, "HSE06": 0.34, "DD-PBE0": 0.34, "HISS": 0.34, "HSE06, relaxed": 0.34}, "barrier_eV": {"r²SCAN": 1.4, "HSE06": 1.34, "DD-PBE0": 1.34, "HISS": 1.19, "HSE06, relaxed": 1.34}, "barrier's_range_across_methods": {"eV": 0.21, "percent_of_their_mean": 16}, "zero-point_change_eV": 0.07, "rates": {"100 °C": {"prefactor_THz": 0.67, "log10_of_the_rate_per_second": {"r²SCAN": -7.0, "HSE06": -6.2, "DD-PBE0": -6.2, "HISS": -4.2, "HSE06, relaxed": -6.2}, "range_in_decades": 2.8}, "250 °C": {"prefactor_THz": 0.99, "log10_of_the_rate_per_second": {"r²SCAN": -1.5, "HSE06": -0.9, "DD-PBE0": -0.9, "HISS": 0.5, "HSE06, relaxed": -0.9}, "range_in_decades": 2.0}, "400 °C": {"prefactor_THz": 1.2, "log10_of_the_rate_per_second": {"r²SCAN": 1.6, "HSE06": 2.1, "DD-PBE0": 2.1, "HISS": 3.2, "HSE06, relaxed": 2.1}, "range_in_decades": 1.6}}}, {"hop": "the vacancy moves", "saddles_on_the_way": 3, "film's_change": {"furthest_move": "O by 3.61 Å", "move_over_0.5_Å": "9 O, 3 Zn and 1 In", "bonds_broken": "2 In–O and 8 Zn–O", "bonds_made": "3 In–O and 8 Zn–O"}, "saddle": {"its_unstable_mode_moves_most": "O", "moving_O's_metals": "Zn at 1.93 Å (4 O), In at 2.01 Å (4 O), Zn at 2.18 Å (5 O)", "atoms_within_3.5_Å_of_the_moving_O_xyz": "O 0.00 0.00 0.00; Zn -1.14 -1.54 -0.26; In 0.22 1.02 -1.71; Zn 0.47 1.49 1.52; O 0.47 2.57 -0.21; Zn 0.63 -1.56 2.17; O 1.60 0.14 2.25; O -1.21 -1.77 1.76; Zn -2.34 0.09 1.58; O 0.01 -2.81 -1.07; O -2.97 -0.76 -0.29; O -0.37 -0.37 -3.16; Zn -1.47 2.87 -0.05; O -1.18 1.19 2.83; Zn 3.23 -0.04 1.31", "imaginary_wavenumber_cm⁻¹": 58}, "end": {"metals_about_the_emptied_site": "InZn3"}, "end_over_the_start_eV": {"r²SCAN": -0.43, "HSE06": -0.39, "DD-PBE0": -0.39, "HISS": -0.31, "HSE06, relaxed": -0.39}, "barrier_eV": {"r²SCAN": 1.47, "HSE06": 1.56, "DD-PBE0": 1.56, "HISS": 1.54, "HSE06, relaxed": 1.56}, "barrier's_range_across_methods": {"eV": 0.09, "percent_of_their_mean": 6}, "zero-point_change_eV": 0.01, "rates": {"100 °C": {"prefactor_THz": 12.0, "log10_of_the_rate_per_second": {"r²SCAN": -6.8, "HSE06": -7.9, "DD-PBE0": -7.9, "HISS": -7.7, "HSE06, relaxed": -8.0}, "range_in_decades": 1.2}, "250 °C": {"prefactor_THz": 14.0, "log10_of_the_rate_per_second": {"r²SCAN": -1.0, "HSE06": -1.8, "DD-PBE0": -1.8, "HISS": -1.7, "HSE06, relaxed": -1.9}, "range_in_decades": 0.8}, "400 °C": {"prefactor_THz": 15.0, "log10_of_the_rate_per_second": {"r²SCAN": 2.2, "HSE06": 1.5, "DD-PBE0": 1.5, "HISS": 1.6, "HSE06, relaxed": 1.5}, "range_in_decades": 0.7}}}], "notes": ["The search also has a saddle that r²SCAN converged from a structure to which HSE06 had carried a higher one."]}, {"charge": "0", "start": {"vacant_O_site_in_the_perfect_film": {"its_metals_(and_how_many_O_each_has)": "Zn at 1.93 Å (4 O), Zn at 1.99 Å (4 O), Zn at 2.04 Å (4 O), Zn at 2.07 Å (5 O)", "Bader_charge_e": -1.29, "electron's_potential_energy_over_the_mean_at_O_eV": 0.25}, "trapped_electrons": {"of_the_highest_filled_level": "Zn with 3 O has 17% (and gains 0.52 e), Zn with 3 O has 11% (and gains 0.29 e), Zn with 3 O has 10% (and gains 0.28 e)", "closest_of_those_metals": "Zn–Zn at 2.57 Å, against 2.70 in the perfect film"}}, "search": "12 relaxations at neighbouring places, 14 NEBs and 14 saddles", "ionising": "It can give electrons to the conduction band. In r²SCAN the lowest such way found has its top 0.22 eV over the start. That is only an upper bound, and has no rate, since the band lies well over its true edge at this k-point.", "hops": "None with a converged saddle and its electrons trapped all the way was found within about 3.5 eV, which doesn't show that there is none."}], "note_on_the_runs": "A run of rough relaxations has up to four, with the time of all and the steps of the longest.", "run_times": ["rough r²SCAN relaxations of a search, in our DFT code, 9 runs (149 atoms): 219 to 1,030 s each on 4 vCPUs (AMD EPYC, Intel Xeon).", "rough r²SCAN bands, with their saddles and descents, in our DFT code, 52 runs (149 atoms): 61 to 1,409 s each on 8 vCPUs (AMD EPYC, Intel Xeon).", "rough r²SCAN bands, with their saddles and descents, in our DFT code, 11 runs (149 atoms): 176 to 1,811 s each on 4 vCPUs (AMD EPYC, Intel Xeon).", "r²SCAN saddle search and single point, in our DFT code, 5 runs (149 atoms): 200 to 484 s each on 8 vCPUs (AMD EPYC, Intel Xeon).", "HSE06 saddle search and single point, in our DFT code, 2 runs (149 atoms): 29 to 45 s each on one H100.", "a rough r²SCAN saddle and its descents, in our DFT code (149 atoms): 288 s on 4 vCPUs (AMD EPYC).", "single points in HSE06, DD-PBE0, HISS, with the search for lower states, in our DFT code, 4 runs (149 atoms): 440 to 622 s each on 16 vCPUs (AMD EPYC, Intel Xeon).", "HSE06 saddle search and single point, in our DFT code, 2 runs (149 atoms): 399 to 606 s each on 16 vCPUs (AMD EPYC, Intel Xeon).", "r²SCAN relaxation and single point, in our DFT code, 3 runs (149 atoms): 125 to 803 s each on 8 vCPUs (AMD EPYC, Intel Xeon).", "HSE06 relaxation and single point, in our DFT code (149 atoms): 310 s on 16 vCPUs (AMD EPYC).", "the whole cell's rough r²SCAN force constants, by finite differences, in our DFT code, 5 runs (149 atoms): 137 to 164 s each on one H100.", "HSE06 relaxation and single point, in our DFT code, 2 runs (149 atoms): 20 to 28 s each on one H100.", "single points in HSE06, DD-PBE0, HISS, with the search for lower states, in our DFT code, 2 runs (149 atoms): 40 to 51 s each on one H100.", "single points in r²SCAN, HSE06, DD-PBE0, HISS, with the search for lower states, in our DFT code, 2 runs (149 atoms): 39 to 57 s each on one H100."]}